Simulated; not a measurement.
{"material": "I4/mmm Sr₃Ti₂O₇(001) on I-4 Cu₂ZnSnS₄(100)", "family": "junctions of semiconductors and insulators", "design": {"substrate": "Cu2ZnSnS4", "film": "Sr3Ti2O7", "fit": 1}, "method": "One abrupt interface between two stoichiometric slabs in vacuum, at 0 K, with the film strained to the substrate. Indices are on the axes of each space group's standard setting. Each crystal was relaxed beforehand in r²SCAN+rVV10 in VASP. The learned potential PET-MAD ranked its faces and endings, and with D3 chose the arrangement, and but for magnetic metals and some other magnets set the film's thinning and inner displacements and each slab's far face, which DFT holds as they are. r²SCAN+rVV10 in our DFT code (PAW, 480 eV, dipole correction) relaxed up to 6 Å on each side of the interface, and the same atoms of each slab alone, for up to three pairs of endings. The values are those of the pair with the highest work of separation less the cost of its two cuts, which is the potential's less what the bare slabs gain in DFT. That pair's bare substrate is then looked up in a table, made once beforehand, of the slabs that this library's calculations relaxed for the same cut of that face. The lowest in the same cell and on the same k-mesh is taken, unless one on another mesh, or in a smaller cell that tiles this one, is clearly lower. Any with more paired anions is passed over. The table's slab is run as it stands, in this cell and on this k-mesh, and here it's 0.25 J/m² lower than the search's own. So the work of separation, the substrate's bare levels and the dipole are that slab's. The bare film is the search's own, and may not be its lowest. The film is then joined to that slab again, as it is wherever under 0.5 J/m² of work is left. On that build the new cell ends 0.40 J/m² below the first, so it's reported, and its positions from the learned potential are that placing's. The single points of both bare slabs are then that build's too, as are the bulk runs that line the slabs up. HSE06's edges are from an earlier build, and keep the places that they have there against the middle of r²SCAN+rVV10's gap. Band edges are those of the unstrained bulk crystals in HSE06, plus any spin–orbit shift, lined up by the atoms' potentials in each slab's middle, and followed to the interface along any field there. The spin–orbit shifts of Cu₂ZnSnS₄ and Sr₃Ti₂O₇ are from r²SCAN in VASP.", "check_against_measurements": {"summary": "The valence offsets were compared with published measurements on 103 pairs, whatever face was measured, and the conduction offsets on 40, many of them derived from measured gaps. They were 0.91 and 0.93 eV off (root mean square). Half of the valence offsets were within 0.38 eV, but 19 missed by over 1 eV, and the worst by 3.9 eV. Sorted afterwards, those with a face that is said to be made neutral by a partly filled plane, or with a warning of a field, did no better than predicting no change, and those with a gap of over 6 eV were about 1.2 eV off. The work and the dipole are unchecked. About a fifth of the library was added after this comparison: most of its magnets, ordered alloys and semimetals, every crystal of over 24 atoms, and those with Pr, Nd or a noble gas.", "properties": {"valence offset": {"bar": "missed, with a mean error in a change of 0.92 eV, against a bar of 0.35 and 1.76 for predicting no change", "least_change_taken_as_resolved": "0.95 eV"}, "conduction offset": {"bar": "missed, with a mean error in a change of 0.70 eV, against a bar of 0.35 and 1.42 for predicting no change", "least_change_taken_as_resolved": "0.95 eV"}}}, "known_limit": "Our DFT code often warns that a k-mesh, which is shifted off Γ, lacks the crystal's symmetry. For 107 bulk crystals with that warning, the HSE06 gaps were within 0.1 eV of VASP's. Its effect on the slabs is untested.", "warnings": ["Nothing tests how far the two crystals would react in time, or whether this interface could be grown. Other faces, endings or oxygen contents can give very different values."], "caution": "Some of these results are doubtful; see the notes after them.", "substrate": {"formula": "Cu2ZnSnS4", "space_group": "I-4", "lattice_lengths_A": [5.396, 5.396, 10.769], "face": "(100)", "cells_in_the_ending": 1, "outer_planes_before_relaxing": "S₂, Cu₂ZnSn at 1.4 Å, S₄ at 2.8 Å (the cut goes through a plane of S₄, and leaves it partly filled, with S₂)", "on_the_relaxed_bare_face": "each element's outermost atom lies at a depth of 0.0 Å for Cu, 0.0 Å for S, 1.5 Å for Sn and 2.0 Å for Zn", "hse06_gap_eV": 1.33, "r2scan_rvv10_gap_without_spin_orbit_coupling_eV": 0.49, "spin_orbit_coupling_included": true, "bare_ionisation_energy_eV": null, "bare_electron_affinity_eV": null}, "film": {"formula": "Sr3Ti2O7", "space_group": "I4/mmm", "lattice_lengths_A": [3.896, 3.896, 20.329], "face": "(001)", "cells_in_the_ending": 1, "outer_planes_before_relaxing": "SrO, TiO₂ at 2.0 Å", "on_the_relaxed_bare_face": "each element's outermost atom lies at a depth of 0.0 Å for O, 0.1 Å for Sr and 1.9 Å for Ti", "note": "The lattice lengths are the unstrained crystal's, and the bare levels the strained film's.", "hse06_gap_eV": 3.45, "r2scan_rvv10_gap_without_spin_orbit_coupling_eV": 2.34, "spin_orbit_coupling_included": true, "bare_ionisation_energy_eV": 4.46, "bare_electron_affinity_eV": 1.01}, "fit": "4 cells of Sr₃Ti₂O₇(001) on 1 of Cu₂ZnSnS₄(100), with [1-10] along [010], in 58.1 Å² and 168 atoms; the film is strained by −2.1% and −2.3% in the plane and +1.7% along its normal", "values": {"valence_offset_eV": null, "conduction_offset_eV": null, "work_of_separation_J_per_m2": null, "shortest_distance_across_A": 1.91, "interface_dipole_eV": null, "alignment": null}, "standard_errors": {}, "definitions": {"valence_offset_eV": "The film's valence edge less the substrate's.", "conduction_offset_eV": "The film's conduction edge less the substrate's.", "work_of_separation_J_per_m2": "The energy to part the interface into two relaxed slabs, with the film still strained.", "shortest_distance_across_A": "The shortest distance between an atom of the substrate and one of the film.", "interface_dipole_eV": "How far joining raises the film's levels against the substrate's, from where a common vacuum level puts them."}, "search": ["Cu₂ZnSnS₄ ends, before relaxing and in one cell of its face, in S₂, Cu₂ZnSn at 1.4 Å, S₄ at 2.8 Å (the cut goes through a plane of S₄, and leaves it partly filled, with S₂)", "Sr₃Ti₂O₇ ends, before relaxing and in one cell of its face, in SrO, TiO₂ at 2.0 Å"], "other_endings": null, "bonding": "shortest distance across 1.91 Å (O–Cu, the film's atom first); contacts within 1.17 times their covalent radii and 0.7 Å of both atoms' shortest: O–Cu 1.7 per nm² at 1.91 Å, Sr–S 3.4 per nm² at 3.24–3.29 Å", "structure": {"cell_A": [[5.396, 0.0, 0.0], [0.0, 10.769, 0.0], [0.0, 0.0, 60.48]], "symbols": "S S Cu Cu Zn Sn S S S S Cu Cu Zn Sn S S S S Cu Cu Zn Sn S S S S Cu Cu Zn Sn S S S S Cu Cu Zn Sn S S S S Cu Cu Zn Sn S S S S Cu Cu Zn Sn S S S S Cu Cu Zn Sn S S S S Cu Cu Zn Sn S S O Sr Ti O O Sr O O O Ti Sr O O Sr Ti O O Sr O O O Ti Sr O O Sr Ti O O Sr O O O Ti Sr O O Sr Ti O O Sr O O O Ti Sr O O Sr Ti O O Sr O O O Ti Sr O O Sr Ti O O Sr O O O Ti Sr O O Sr Ti O O Sr O O O Ti Sr O O Sr Ti O O Sr O O O Ti Sr O", "substrate_atoms": 72, "positions_from_the_learned_potential_A": [[3.94, 6.58, 7.53], [1.43, 9.62, 7.47], [0.26, 10.19, 9.17], [2.69, 2.67, 10.0], [5.15, 5.97, 9.23], [2.66, 8.16, 8.78], [1.24, 1.17, 10.33], [4.14, 4.16, 10.38], [4.06, 9.38, 10.46], [1.42, 6.75, 10.48], [2.73, 5.37, 11.75], [0.02, 8.05, 11.74], [2.71, 10.72, 11.75], [0.03, 2.68, 11.84], [4.1, 6.69, 13.05], [1.26, 9.46, 13.09], [1.46, 4.11, 13.19], [3.98, 1.28, 13.22], [0.0, 0.0, 14.48], [2.7, 2.69, 14.48], [0.0, 5.38, 14.48], [2.7, 8.08, 14.48], [1.39, 1.3, 15.75], [3.97, 4.08, 15.78], [4.13, 9.47, 15.87], [1.31, 6.68, 15.91], [2.7, 5.38, 17.18], [0.0, 8.08, 17.18], [2.7, 0.0, 17.18], [0.0, 2.69, 17.18], [4.09, 6.68, 18.45], [1.27, 9.47, 18.48], [1.43, 4.08, 18.57], [4.0, 1.3, 18.6], [0.0, 0.0, 19.88], [2.7, 2.69, 19.88], [0.0, 5.38, 19.88], [2.7, 8.08, 19.88], [1.39, 1.3, 21.15], [3.97, 4.08, 21.18], [4.13, 9.47, 21.27], [1.31, 6.68, 21.3], [2.7, 5.38, 22.57], [0.0, 8.08, 22.57], [2.7, 0.0, 22.57], [0.0, 2.69, 22.57], [4.09, 6.68, 23.84], [1.27, 9.47, 23.88], [1.43, 4.08, 23.97], [4.0, 1.3, 24.0], [0.0, 0.0, 25.27], [2.7, 2.69, 25.27], [0.0, 5.38, 25.27], [2.7, 8.08, 25.27], [1.38, 1.31, 26.53], [3.98, 4.07, 26.58], [4.12, 9.48, 26.66], [1.3, 6.67, 26.7], [2.61, 5.28, 27.97], [5.39, 8.08, 27.96], [2.74, 0.09, 27.96], [5.38, 2.67, 28.0], [4.01, 6.69, 29.16], [1.32, 9.46, 29.22], [1.47, 3.94, 29.43], [3.97, 1.35, 29.44], [5.39, 8.24, 32.21], [5.07, 10.39, 30.36], [0.37, 5.72, 30.19], [2.79, 8.17, 30.7], [3.9, 9.74, 32.18], [1.39, 6.65, 32.02], [3.11, 8.34, 53.01], [0.42, 8.35, 52.84], [3.11, 8.35, 51.07], [1.76, 9.69, 51.03], [1.76, 7.0, 51.04], [0.42, 8.35, 49.03], [3.11, 8.34, 49.04], [4.46, 7.0, 47.07], [4.46, 9.69, 47.07], [3.11, 8.35, 47.05], [0.41, 8.35, 45.22], [3.11, 8.34, 45.06], [0.41, 8.35, 42.73], [3.11, 8.35, 42.56], [0.41, 8.35, 40.74], [1.76, 7.0, 40.71], [1.76, 9.69, 40.71], [3.11, 8.35, 38.76], [0.41, 8.35, 38.73], [4.65, 9.88, 36.74], [4.27, 7.19, 36.74], [0.41, 8.35, 36.71], [3.11, 8.35, 34.89], [0.42, 8.35, 34.76], [3.11, 2.96, 53.01], [0.42, 2.96, 52.84], [3.11, 2.96, 51.07], [1.76, 4.3, 51.03], [1.76, 1.61, 51.04], [0.42, 2.96, 49.03], [3.11, 2.96, 49.04], [4.46, 1.61, 47.07], [4.46, 4.31, 47.07], [3.11, 2.96, 47.05], [0.41, 2.96, 45.22], [3.11, 2.96, 45.06], [0.41, 2.96, 42.73], [3.11, 2.96, 42.56], [0.41, 2.96, 40.74], [1.76, 1.61, 40.71], [1.76, 4.31, 40.71], [3.11, 2.96, 38.76], [0.41, 2.96, 38.73], [4.65, 4.49, 36.74], [4.27, 1.8, 36.74], [0.41, 2.96, 36.71], [3.11, 2.96, 34.89], [0.42, 2.96, 34.76], [0.41, 0.27, 53.01], [3.12, 0.27, 52.84], [0.42, 0.27, 51.07], [4.46, 1.61, 51.03], [4.46, 9.69, 51.04], [3.12, 0.27, 49.03], [0.41, 0.27, 49.04], [1.76, 9.69, 47.07], [1.76, 1.61, 47.07], [0.41, 0.27, 47.05], [3.11, 0.27, 45.22], [0.41, 0.27, 45.06], [3.11, 0.27, 42.73], [0.41, 0.27, 42.56], [3.11, 0.27, 40.74], [4.46, 9.69, 40.71], [4.46, 1.61, 40.71], [0.41, 0.27, 38.76], [3.11, 0.27, 38.73], [1.58, 1.43, 36.74], [1.95, 9.5, 36.75], [3.11, 0.27, 36.71], [0.41, 0.27, 34.89], [3.11, 0.27, 34.76], [0.41, 5.65, 53.01], [3.12, 5.66, 52.84], [0.42, 5.65, 51.07], [4.46, 7.0, 51.03], [4.46, 4.3, 51.04], [3.12, 5.66, 49.03], [0.41, 5.65, 49.04], [1.76, 4.31, 47.07], [1.76, 7.0, 47.07], [0.41, 5.65, 47.05], [3.11, 5.66, 45.22], [0.41, 5.65, 45.06], [3.11, 5.65, 42.73], [0.41, 5.66, 42.56], [3.11, 5.65, 40.74], [4.46, 4.31, 40.71], [4.46, 7.0, 40.71], [0.41, 5.65, 38.76], [3.11, 5.65, 38.73], [1.58, 6.81, 36.74], [1.95, 4.12, 36.75], [3.11, 5.66, 36.71], [0.41, 5.66, 34.89], [3.11, 5.65, 34.76]], "relaxed_positions_A": [[3.94, 6.58, 7.53], [1.43, 9.62, 7.47], [0.26, 10.19, 9.17], [2.69, 2.67, 10.0], [5.15, 5.97, 9.23], [2.66, 8.16, 8.78], [1.24, 1.17, 10.33], [4.14, 4.16, 10.38], [4.06, 9.38, 10.46], [1.42, 6.75, 10.48], [2.73, 5.37, 11.75], [0.02, 8.05, 11.74], [2.71, 10.72, 11.75], [0.03, 2.68, 11.84], [4.1, 6.69, 13.05], [1.26, 9.46, 13.09], [1.46, 4.11, 13.19], [3.98, 1.28, 13.22], [0.0, 0.0, 14.48], [2.7, 2.69, 14.48], [0.0, 5.38, 14.48], [2.7, 8.08, 14.48], [1.39, 1.3, 15.75], [3.97, 4.08, 15.78], [4.13, 9.47, 15.87], [1.31, 6.68, 15.91], [2.7, 5.38, 17.18], [0.0, 8.08, 17.18], [2.7, 0.0, 17.18], [0.0, 2.69, 17.18], [4.09, 6.68, 18.45], [1.27, 9.47, 18.48], [1.43, 4.08, 18.57], [4.0, 1.3, 18.6], [0.0, 0.0, 19.88], [2.7, 2.69, 19.88], [0.0, 5.38, 19.88], [2.7, 8.08, 19.88], [1.39, 1.3, 21.15], [3.97, 4.08, 21.18], [4.13, 9.47, 21.27], [1.31, 6.68, 21.3], [2.7, 5.38, 22.57], [0.0, 8.08, 22.57], [2.7, 0.0, 22.57], [0.0, 2.69, 22.57], [4.09, 6.68, 23.84], [1.27, 9.47, 23.88], [1.43, 4.08, 23.97], [4.0, 1.3, 24.0], [0.0, 0.0, 25.27], [2.7, 2.69, 25.27], [0.0, 5.38, 25.27], [2.7, 8.08, 25.27], [1.38, 1.31, 26.52], [3.98, 4.07, 26.57], [4.12, 9.49, 26.65], [1.3, 6.67, 26.69], [2.59, 5.24, 27.96], [5.38, 8.08, 27.93], [2.73, 0.08, 27.96], [5.38, 2.65, 27.99], [4.0, 6.67, 29.1], [1.31, 9.45, 29.19], [1.47, 3.91, 29.43], [3.95, 1.37, 29.45], [5.58, 8.27, 32.88], [5.06, 10.41, 30.27], [0.35, 5.71, 30.13], [2.79, 8.14, 30.64], [4.01, 9.59, 32.09], [1.37, 6.63, 31.93], [3.13, 8.38, 53.09], [0.44, 8.39, 52.92], [3.13, 8.39, 51.15], [1.78, 9.73, 51.11], [1.78, 7.04, 51.11], [0.44, 8.39, 49.11], [3.13, 8.38, 49.12], [4.48, 7.04, 47.15], [4.48, 9.73, 47.15], [3.13, 8.39, 47.13], [0.43, 8.39, 45.3], [3.13, 8.38, 45.14], [0.43, 8.39, 42.8], [3.13, 8.39, 42.64], [0.43, 8.39, 40.81], [1.78, 7.04, 40.79], [1.78, 9.73, 40.79], [3.13, 8.38, 38.82], [0.43, 8.38, 38.78], [4.67, 9.92, 36.79], [4.31, 7.24, 36.79], [0.43, 8.39, 36.86], [3.1, 8.38, 34.94], [0.48, 8.4, 34.77], [3.13, 3.0, 53.09], [0.44, 3.0, 52.92], [3.13, 3.0, 51.15], [1.78, 4.34, 51.11], [1.78, 1.65, 51.11], [0.44, 3.0, 49.11], [3.13, 3.0, 49.12], [4.48, 1.65, 47.15], [4.48, 4.35, 47.15], [3.13, 3.0, 47.13], [0.43, 3.0, 45.3], [3.13, 3.0, 45.14], [0.43, 3.0, 42.8], [3.13, 3.0, 42.64], [0.43, 3.0, 40.81], [1.78, 1.65, 40.79], [1.78, 4.35, 40.79], [3.13, 3.0, 38.83], [0.44, 3.0, 38.82], [4.68, 4.54, 36.84], [4.28, 1.86, 36.83], [0.43, 2.99, 36.78], [3.13, 3.0, 34.92], [0.43, 2.99, 34.85], [0.43, 0.3, 53.09], [3.14, 0.31, 52.92], [0.44, 0.31, 51.15], [4.48, 1.65, 51.11], [4.48, 9.73, 51.11], [3.14, 0.31, 49.11], [0.43, 0.31, 49.12], [1.78, 9.73, 47.15], [1.78, 1.65, 47.15], [0.43, 0.31, 47.13], [3.13, 0.31, 45.3], [0.43, 0.31, 45.14], [3.13, 0.31, 42.8], [0.43, 0.31, 42.64], [3.13, 0.31, 40.81], [4.48, 9.73, 40.79], [4.48, 1.65, 40.79], [0.43, 0.33, 38.83], [3.14, 0.3, 38.82], [1.57, 1.46, 36.84], [1.96, 9.54, 36.81], [3.12, 0.32, 36.77], [0.43, 0.33, 34.93], [3.1, 0.36, 34.87], [0.43, 5.69, 53.09], [3.14, 5.7, 52.92], [0.44, 5.69, 51.15], [4.48, 7.04, 51.11], [4.48, 4.34, 51.11], [3.14, 5.7, 49.11], [0.43, 5.69, 49.12], [1.78, 4.35, 47.15], [1.78, 7.04, 47.15], [0.43, 5.69, 47.13], [3.13, 5.7, 45.3], [0.43, 5.69, 45.14], [3.13, 5.69, 42.8], [0.43, 5.69, 42.64], [3.13, 5.69, 40.81], [4.48, 4.35, 40.79], [4.48, 7.04, 40.79], [0.44, 5.66, 38.83], [3.13, 5.71, 38.81], [1.6, 6.86, 36.79], [1.98, 4.15, 36.82], [3.14, 5.68, 36.76], [0.45, 5.65, 34.94], [3.17, 5.66, 34.86]], "largest_force_eV_per_A": 0.066}, "notes_on_the_results": {"warnings": ["Cu₂ZnSnS₄'s bare levels, and so the dipole, are those of its partly filled plane, and may be far from a real surface's. So may the line-up, where the crystals hardly bond.", "The joined cell has rearranged, moving an atom of Cu in Cu₂ZnSnS₄ by 3.9 Å, and another search could end elsewhere.", "Alone, the slab of Cu₂ZnSnS₄ has rearranged, moving an atom of Cu by 3.9 Å. Its bare levels are that slab's, and the work is measured against it.", "The comparison with measurements had each search's own bare slabs and joined cell, so it doesn't test a work that is found this way."], "why_null": "Values of bare_ionisation_energy_eV, bare_electron_affinity_eV, valence_offset_eV, conduction_offset_eV, work_of_separation_J_per_m2, interface_dipole_eV, alignment and other_endings that aren't known to be sound are left out."}, "run_times": ["structure search with the learned potential PET-MAD and D3 (168 atoms): 252 s on 16 vCPUs (Intel Xeon).", "r²SCAN+rVV10 potentials and edges of a bulk crystal in our DFT code, 2 runs (8 to 12 atoms): 9 to 14 s each on 16 vCPUs (AMD EPYC).", "HSE06 band edges of a bulk crystal in our DFT code, 2 runs (8 to 12 atoms): 14 to 19 s each on 16 vCPUs (AMD EPYC).", "r²SCAN+rVV10 relaxation of a slab in our DFT code, 5 runs (72 to 168 atoms): 71 to 892 s each on 16 vCPUs (AMD EPYC, Intel Xeon).", "r²SCAN+rVV10 single point of a slab in our DFT code, 5 runs (72 to 168 atoms): 30 to 326 s each on 16 vCPUs (AMD EPYC, Intel Xeon).", "r²SCAN+rVV10 single point of the table's slab in our DFT code (72 atoms): 190 s on 16 vCPUs (Intel Xeon).", "r²SCAN+rVV10 single point of a slab in our DFT code, 2 runs (168 atoms): 476 to 548 s each on 16 vCPUs (Intel Xeon).", "r²SCAN+rVV10 single point of a slab in our DFT code, 2 runs (72 to 96 atoms): 60 to 97 s each on 8 vCPUs (AMD EPYC, Intel Xeon).", "potentials and band edges of a bulk crystal in our DFT code, in r²SCAN+rVV10, 2 runs (8 to 12 atoms): 4 to 35 s each on 16 vCPUs (AMD EPYC, Intel Xeon).", "search of a film's placings with the learned potential PET-MAD and D3 (168 atoms): 91 s on 16 vCPUs (AMD EPYC).", "r²SCAN+rVV10 relaxation of a slab in our DFT code (168 atoms): 1,032 s on 32 vCPUs (Intel Xeon).", "HSE06 band edges of Cu₂ZnSnS₄, at listed points and over the zone, in our DFT code (8 atoms): 18 s on 16 vCPUs (AMD EPYC).", "HSE06 band edges of Sr₃Ti₂O₇, at listed points and over the zone, in our DFT code (12 atoms): 17 s on 16 vCPUs (AMD EPYC)."]}